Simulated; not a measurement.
{"material": "Pm-3m TbHg(110) on Immm CsS(101)", "family": "metals on semiconductors and insulators", "design": {"substrate": "CsS", "film": "TbHg", "fit": 1}, "method": "Our DFT code. r²SCAN+rVV10 with PAW at 480 eV and a dipole correction, on two stoichiometric slabs that meet at one interface, in vacuum. A metal's slab is about 12 Å thick, and another's about 18 to 22 Å, or less in the densest crystals. The learned potential PET-MAD, with D3, thins the strained film, relaxes each slab's far face, and searches the placings of a few stored endings. It moves a magnetic metal, and some other magnets, only as a whole, and those thin as a usual metal does. For up to three pairs of endings, DFT then relaxes up to 6 Å on each side of the interface, with the rest of the film rigid, and the same atoms of each slab alone. The values are those of the pair with the highest work of separation less the cost of its two cuts, which is the potential's less what the bare slabs gain in DFT. Band edges are the unstrained bulk crystals' in HSE06, plus spin–orbit shifts from r²SCAN in VASP where an element is as heavy as Cu (in a magnet, only with Se, Br, Te or I). They are lined up by the atoms' potentials in each slab's middle, and followed to the interface along any field there. Where a metal's carriers enter r²SCAN's own bands, they are read just behind the relaxed atoms. The crystals were relaxed once beforehand in VASP's r²SCAN+rVV10, and PET-MAD ranked their faces.", "check_against_measurements": {"summary": "The barriers were compared with published measurements on 249 pairs, whatever face was measured and with a pair's two barriers related by its measured gap, and were 0.45 eV off for electrons and 0.53 for holes (root mean square), with the largest misses on wide gaps. Their differences between two substrates under one metal beat predicting none, though for electrons only narrowly without the gaps of over 5 eV, but those between two metals on one substrate didn't: they were 0.44 eV off against 0.38, though 70% of those measured at 0.2 eV or more had the right sign. The works were compared with those of 62 pairs, mostly from liquid drops on ceramics or glass and then raised by 28% (the median by which the solid metals' calculated surface energies exceed their liquids' measured surface tensions), and were 0.76 J/m² too high on average, most of all on nitrides, SiC and diamond, and their differences were worse than predicting none (1.04 against 0.54 J/m²). The dipole is unchecked. Where two metals' barriers were calculated to differ by 0.65 eV or more, the measured difference was typically a third of that, so a ranking of metals is the calculation's, and may not hold in real contacts. The 25 electron barriers that were calculated at 0.6 eV or less, with 1.5 eV or more for holes, were 0.5 eV too low on average. About a fifth of the library was added after this comparison: most of its magnets, ordered alloys and semimetals, every crystal of over 24 atoms, and those with Pr, Nd or a noble gas. Eleven electron barriers with those metals, seven of them Cr's, were then 0.77 eV off, or 0.43 without Cr on BN, which was 2.2 eV too low. Three more were stopped unfinished.", "properties": {"electron barrier": {"bar": "missed, with an error in a change of substrate of 0.63 eV, against a bar of 0.40 and 1.31 for predicting no change", "least_change_taken_as_resolved": "0.65 eV"}, "hole barrier": {"bar": "missed, with an error in a change of substrate of 0.80 eV, against a bar of 0.40 and 1.71 for predicting no change", "least_change_taken_as_resolved": "0.8 eV"}}, "failed": {"a barrier's change between two metals on one substrate": "an error of 0.44 eV, against a bar of 0.40 and 0.38 for predicting no change", "work of separation": "an error in a change of 1.04 J/m², against a bar of 0.45 and 0.54 for predicting no change"}}, "known_limit": "Against measurements of liquid metals on crystals with a gap, this method's works of separation did worse than predicting no change. They are those of ideal, clean faces, and can be many times the measured ones, above all on diamond, SiC and nitrides. Where our DFT code holds a lanthanide's 4f shell in the core, it uses pslibrary's PAW files with an added f projector. That projector was set by agreement with VASP, so a repeat in VASP isn't wholly independent. Our DFT code often warns that a k-mesh, which is shifted off Γ, lacks the crystal's symmetry. For 107 bulk crystals with that warning, the HSE06 gaps were within 0.1 eV of VASP's. Its effect on the slabs is untested.", "no_result": "In the learned potential PET-MAD the two crystals' atoms mix at once, so the search found no abrupt interface.", "run_times": ["r²SCAN+rVV10 potentials and edges of a bulk crystal in our DFT code (4 atoms): 5 s on 16 vCPUs (AMD EPYC).", "HSE06 band edges of a bulk crystal in our DFT code (4 atoms): 7 s on 16 vCPUs (AMD EPYC)."]}